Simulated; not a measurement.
{"material": "I4/mcm Co₂B(101) on Pnma Sb₂Se₃(100)", "family": "metals on semiconductors and insulators", "design": {"substrate": "Sb2Se3", "film": "Co2B", "fit": 1}, "method": "One abrupt interface between two stoichiometric slabs in vacuum, at 0 K, with the film strained to the substrate. Indices are on the axes of each space group's standard setting. Each crystal was relaxed beforehand in r²SCAN+rVV10 in VASP. The learned potential PET-MAD ranked its faces and endings, and with D3 chose the arrangement, and but for magnetic metals and some other magnets set the film's thinning and inner displacements and each slab's far face, which DFT holds as they are. r²SCAN+rVV10 in our DFT code (PAW, 480 eV, dipole correction) relaxed up to 6 Å on each side of the interface, and the same atoms of each slab alone, for up to three pairs of endings. The values are those of the pair with the highest work of separation less the cost of its two cuts, which is the potential's less what the bare slabs gain in DFT. Band edges are those of the unstrained bulk crystals in HSE06, plus any spin–orbit shift from r²SCAN in VASP, lined up by the atoms' potentials in each slab's middle, and followed to the interface along any field there.", "check_against_measurements": {"summary": "The barriers were compared with published measurements on 249 pairs, whatever face was measured and with a pair's two barriers related by its measured gap, and were 0.45 eV off for electrons and 0.53 for holes (root mean square), with the largest misses on wide gaps. Their differences between two substrates under one metal beat predicting none, though for electrons only narrowly without the gaps of over 5 eV, but those between two metals on one substrate didn't: they were 0.44 eV off against 0.38, though 70% of those measured at 0.2 eV or more had the right sign. The works were compared with those of 62 pairs, mostly from liquid drops on ceramics or glass and then raised by 28% (the median by which the solid metals' calculated surface energies exceed their liquids' measured surface tensions), and were 0.76 J/m² too high on average, most of all on nitrides, SiC and diamond, and their differences were worse than predicting none (1.04 against 0.54 J/m²). The dipole is unchecked. Where two metals' barriers were calculated to differ by 0.65 eV or more, the measured difference was typically a third of that, so a ranking of metals is the calculation's, and may not hold in real contacts. The 25 electron barriers that were calculated at 0.6 eV or less, with 1.5 eV or more for holes, were 0.5 eV too low on average. About a fifth of the library was added after this comparison: most of its magnets, ordered alloys and semimetals, every crystal of over 24 atoms, and those with Pr, Nd or a noble gas. Eleven electron barriers with those metals, seven of them Cr's, were then 0.77 eV off, or 0.43 without Cr on BN, which was 2.2 eV too low. Three more were stopped unfinished.", "properties": {"electron barrier": {"bar": "missed, with an error in a change of substrate of 0.63 eV, against a bar of 0.40 and 1.31 for predicting no change", "least_change_taken_as_resolved": "0.65 eV"}, "hole barrier": {"bar": "missed, with an error in a change of substrate of 0.80 eV, against a bar of 0.40 and 1.71 for predicting no change", "least_change_taken_as_resolved": "0.8 eV"}}, "failed": {"a barrier's change between two metals on one substrate": "an error of 0.44 eV, against a bar of 0.40 and 0.38 for predicting no change", "work of separation": "an error in a change of 1.04 J/m², against a bar of 0.45 and 0.54 for predicting no change"}}, "known_limit": "Against measurements of liquid metals on crystals with a gap, this method's works of separation did worse than predicting no change. They are those of ideal, clean faces, and can be many times the measured ones, above all on diamond, SiC and nitrides.", "warnings": ["Nothing tests how far the two crystals would react in time, or whether this interface could be grown. Other faces, endings or oxygen contents can give very different values."], "caution": "Some of these results are doubtful; see the notes after them.", "substrate": {"formula": "Sb2Se3", "space_group": "Pnma", "lattice_lengths_A": [11.993, 3.991, 11.636], "face": "(100)", "cells_in_the_ending": 1, "outer_planes_before_relaxing": "Se, SbSe at 0.9 Å, SbSe at 2.0 Å, SbSe at 3.0 Å", "on_the_relaxed_bare_face": "each element's outermost atom lies at a depth of 0.0 Å for Se and 0.9 Å for Sb", "hse06_gap_eV": 1.34, "r2scan_rvv10_gap_without_spin_orbit_coupling_eV": 1.12, "spin_orbit_coupling_included": true, "bare_ionisation_energy_eV": 5.47, "bare_electron_affinity_eV": 4.13}, "film": {"formula": "Co2B", "space_group": "I4/mcm", "lattice_lengths_A": [4.914, 4.914, 4.244], "face": "(101)", "cells_in_the_ending": 1, "outer_planes_before_relaxing": "CoB, Co at 0.5 Å, CoB at 1.7 Å, Co at 2.1 Å", "on_the_relaxed_bare_face": "each element's outermost atom lies at a depth of 0.0 Å for Co and 0.3 Å for B", "note": "The lattice lengths are the unstrained crystal's, and the bare levels the strained film's.", "bare_work_function_eV": 4.61}, "fit": "3 cells of Co₂B(101) on 1 of Sb₂Se₃(100), with [1-1-1] along [010], in 46.4 Å² and 103 atoms; the film is strained by +1.7% and −4.6% in the plane and +1.6% along its normal", "values": {"electron_barrier_eV": 0.28, "hole_barrier_eV": 1.06, "work_of_separation_J_per_m2": 1.95, "shortest_distance_across_A": 2.18, "interface_dipole_eV": 0.2}, "standard_errors": {}, "definitions": {"electron_barrier_eV": "The substrate's conduction edge less the Fermi level.", "hole_barrier_eV": "The Fermi level less the substrate's valence edge.", "work_of_separation_J_per_m2": "The energy to part the interface into two relaxed slabs, with the film still strained.", "shortest_distance_across_A": "The shortest distance between an atom of the substrate and one of the film.", "interface_dipole_eV": "How far joining raises the film's levels against the substrate's, from where a common vacuum level puts them."}, "search": ["the learned potential PET-MAD, with D3's dispersion, relaxed 32 placings, and has a work of separation of 1.94 J/m² for this one", "Sb₂Se₃ ends, before relaxing and in one cell of its face, in Se, SbSe at 0.9 Å, SbSe at 2.0 Å, SbSe at 3.0 Å", "Co₂B ends, before relaxing and in one cell of its face, in CoB, Co at 0.5 Å, CoB at 1.7 Å, Co at 2.1 Å", "the potential has no spin, and was given Ni in place of Co", "in the search, ferromagnetic Co₂B kept its bulk's structure throughout"], "other_endings": [], "bonding": "shortest distance across 2.18 Å (B–Se, the film's atom first); contacts within 1.17 times their covalent radii and 0.7 Å of both atoms' shortest: B–Se 4.3 per nm² at 2.18–2.22 Å, Co–Se 21.5 per nm² at 2.35–2.78 Å, B–Sb 2.2 per nm² at 2.39 Å, Co–Sb 10.8 per nm² at 2.50–2.99 Å", "structure": {"cell_A": [[3.991, 0.0, 0.0], [0.0, 11.636, 0.0], [0.0, 0.0, 50.4]], "symbols": "Se Sb Se Se Sb Sb Se Se Sb Se Se Sb Se Se Sb Sb Se Se Sb Se Se Sb Se Se Sb Sb Se Se Sb Se Se Sb Se Se Sb Sb Se Se Sb Se Co B Co Co B Co Co B Co Co B Co Co B Co Co B Co Co B Co Co B Co Co B Co Co B Co Co B Co Co B Co Co B Co Co B Co Co B Co Co B Co Co B Co Co B Co Co B Co Co B Co Co B Co", "substrate_atoms": 40, "positions_from_the_learned_potential_A": [[0.99, 2.22, 7.48], [2.99, 0.53, 8.35], [2.99, 5.28, 8.29], [1.0, 10.08, 9.47], [0.99, 4.04, 9.54], [2.99, 7.88, 10.45], [2.99, 1.49, 10.73], [0.99, 6.42, 11.56], [0.99, 11.21, 11.8], [2.99, 9.39, 12.62], [1.0, 3.57, 13.58], [2.99, 5.38, 14.36], [2.99, 0.63, 14.57], [1.0, 7.3, 15.46], [1.0, 2.0, 15.74], [2.99, 9.64, 16.46], [2.99, 4.33, 16.74], [1.0, 11.0, 17.63], [1.0, 6.26, 17.84], [2.99, 8.07, 18.62], [1.0, 2.25, 19.58], [2.99, 0.44, 20.36], [2.99, 5.18, 20.57], [1.0, 10.15, 21.46], [1.0, 3.82, 21.74], [2.99, 7.81, 22.46], [2.99, 1.49, 22.74], [1.0, 6.45, 23.63], [1.0, 11.2, 23.84], [2.99, 9.39, 24.62], [0.99, 3.22, 25.52], [2.98, 4.96, 26.06], [2.96, 0.58, 27.0], [0.99, 8.9, 27.62], [1.12, 2.24, 28.22], [2.99, 10.2, 28.74], [2.94, 4.3, 28.56], [1.17, 9.48, 31.53], [2.46, 1.68, 31.23], [3.83, 5.61, 31.54], [0.54, 10.1, 42.92], [0.34, 8.03, 42.66], [2.37, 8.52, 42.39], [1.17, 6.7, 41.29], [3.2, 7.2, 41.03], [0.33, 9.0, 40.76], [2.26, 8.44, 39.66], [3.39, 10.25, 39.4], [0.09, 6.87, 39.13], [0.22, 8.92, 38.03], [2.25, 9.42, 37.77], [2.05, 7.34, 37.5], [3.98, 6.79, 36.4], [1.12, 8.59, 36.13], [3.14, 9.09, 35.87], [1.94, 7.26, 34.77], [3.97, 7.76, 34.5], [1.11, 9.57, 34.24], [3.03, 9.01, 33.14], [2.83, 6.93, 32.87], [0.87, 7.43, 32.61], [1.87, 2.34, 42.92], [1.67, 0.27, 42.66], [3.7, 0.77, 42.39], [2.5, 10.58, 41.29], [0.53, 11.08, 41.03], [1.66, 1.24, 40.76], [3.59, 0.69, 39.66], [0.73, 2.49, 39.4], [1.42, 10.74, 39.13], [1.56, 1.16, 38.03], [3.58, 1.66, 37.77], [3.38, 11.22, 37.5], [1.32, 10.66, 36.4], [2.45, 0.83, 36.13], [0.48, 1.33, 35.87], [3.27, 11.14, 34.77], [1.31, 0.0, 34.5], [2.44, 1.81, 34.24], [0.37, 1.25, 33.14], [0.17, 10.81, 32.87], [2.2, 11.31, 32.61], [3.2, 6.22, 42.92], [3.0, 4.15, 42.66], [1.04, 4.64, 42.39], [3.83, 2.82, 41.29], [1.86, 3.32, 41.03], [3.0, 5.12, 40.76], [0.93, 4.56, 39.66], [2.06, 6.37, 39.4], [2.76, 2.99, 39.13], [2.89, 5.04, 38.03], [0.92, 5.54, 37.77], [0.72, 3.47, 37.5], [2.65, 2.91, 36.4], [3.78, 4.71, 36.13], [1.81, 5.21, 35.87], [0.61, 3.39, 34.77], [2.64, 3.88, 34.5], [3.77, 5.69, 34.24], [1.7, 5.13, 33.14], [1.5, 3.05, 32.87], [3.53, 3.55, 32.61]], "relaxed_positions_A": [[0.99, 2.22, 7.48], [2.99, 0.53, 8.35], [2.99, 5.28, 8.29], [1.0, 10.08, 9.47], [0.99, 4.04, 9.54], [2.99, 7.88, 10.45], [2.99, 1.49, 10.73], [0.99, 6.42, 11.56], [0.99, 11.21, 11.8], [2.99, 9.39, 12.62], [1.0, 3.57, 13.58], [2.99, 5.38, 14.36], [2.99, 0.63, 14.57], [1.0, 7.3, 15.46], [1.0, 2.0, 15.74], [2.99, 9.64, 16.46], [2.99, 4.33, 16.74], [1.0, 11.0, 17.63], [1.0, 6.26, 17.84], [2.99, 8.07, 18.62], [1.0, 2.25, 19.58], [2.99, 0.44, 20.36], [2.99, 5.18, 20.57], [1.0, 10.15, 21.46], [1.0, 3.82, 21.74], [2.99, 7.81, 22.46], [2.99, 1.49, 22.74], [1.0, 6.45, 23.63], [1.0, 11.2, 23.84], [2.99, 9.39, 24.62], [0.99, 3.21, 25.45], [2.96, 4.89, 26.07], [2.94, 0.56, 27.01], [0.96, 8.87, 27.6], [1.22, 2.2, 28.33], [2.97, 10.18, 28.73], [2.89, 4.29, 28.58], [1.12, 9.47, 31.5], [2.42, 1.69, 31.26], [3.81, 5.64, 31.5], [0.56, 10.11, 42.92], [0.36, 8.03, 42.66], [2.38, 8.53, 42.39], [1.18, 6.71, 41.29], [3.21, 7.2, 41.03], [0.35, 9.01, 40.76], [2.28, 8.45, 39.66], [3.41, 10.25, 39.4], [0.11, 6.87, 39.13], [0.24, 8.93, 38.03], [2.27, 9.42, 37.77], [2.07, 7.35, 37.5], [4.01, 6.79, 36.38], [1.15, 8.61, 36.17], [3.16, 9.08, 35.87], [1.96, 7.26, 34.8], [3.93, 7.75, 34.44], [1.1, 9.53, 34.28], [3.04, 9.02, 33.01], [2.85, 6.97, 32.94], [0.88, 7.45, 32.68], [1.89, 2.35, 42.92], [1.69, 0.27, 42.66], [3.72, 0.77, 42.39], [2.52, 10.58, 41.29], [0.55, 11.08, 41.03], [1.68, 1.25, 40.76], [3.61, 0.69, 39.66], [0.74, 2.5, 39.4], [1.44, 10.75, 39.13], [1.57, 1.17, 38.03], [3.6, 1.67, 37.77], [3.4, 11.23, 37.5], [1.34, 10.68, 36.39], [2.47, 0.85, 36.16], [0.5, 1.32, 35.86], [3.28, 11.14, 34.79], [1.27, -0.01, 34.44], [2.43, 1.77, 34.24], [0.38, 1.27, 33.0], [0.16, 10.85, 32.94], [2.17, 11.27, 32.68], [3.22, 6.23, 42.92], [3.02, 4.15, 42.66], [1.05, 4.65, 42.39], [3.85, 2.83, 41.29], [1.88, 3.32, 41.03], [3.01, 5.13, 40.76], [0.94, 4.57, 39.66], [2.08, 6.37, 39.4], [2.77, 2.99, 39.13], [2.9, 5.05, 38.03], [0.94, 5.55, 37.77], [0.74, 3.47, 37.5], [2.67, 2.91, 36.38], [3.81, 4.72, 36.17], [1.83, 5.19, 35.87], [0.61, 3.38, 34.78], [2.59, 3.86, 34.43], [3.77, 5.65, 34.27], [1.71, 5.16, 33.02], [1.51, 3.1, 32.95], [3.52, 3.58, 32.64]], "largest_force_eV_per_A": 0.051}, "notes_on_the_results": {"warnings": ["The joined cell has rearranged, moving an atom of Sb in Sb₂Se₃ by 5.0 Å, and another search could end elsewhere.", "The crystals have begun to react or mix, and the values include that. These atoms have lost at least half of their shortest bonds to their own crystal, and are bonded to the other: 2 Se of Sb₂Se₃ (from Sb to B) and 1 Sb of Sb₂Se₃ (from Se to B)."]}, "run_times": ["structure search with the learned potential PET-MAD and D3 (103 atoms): 222 s on 16 vCPUs (Intel Xeon).", "r²SCAN+rVV10 potentials and edges of a bulk crystal in our DFT code (20 atoms): 27 s on 16 vCPUs (AMD EPYC).", "HSE06 band edges of a bulk crystal in our DFT code (20 atoms): 43 s on 16 vCPUs (AMD EPYC).", "r²SCAN+rVV10 relaxation of a slab in our DFT code, 3 runs (40 to 103 atoms): 48 to 800 s each on 16 vCPUs (AMD EPYC).", "r²SCAN+rVV10 single point of a slab in our DFT code (103 atoms): 533 s on 60 vCPUs (AMD EPYC).", "r²SCAN+rVV10 single point of a slab in our DFT code, 2 runs (40 to 63 atoms): 58 to 326 s each on 16 vCPUs (AMD EPYC)."]}